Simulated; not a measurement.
{"reaction": "Ni(CH2CHCH2)Cp + Ga(CH3)3 → Ni(CH3)Cp + Ga(CH2CHCH2)(CH3)2", "what": "Exchange of ligands in the gas: CH2CHCH2 on Ni changes places with CH3 on the Ga of Ga(CH3)3.", "abbreviations": {"Cp": "cyclopentadienyl, C5H5", "CH2CHCH2": "allyl"}, "about": "One reaction of two uncharged molecules in the gas. The first is a precursor for atomic layer or chemical vapour deposition, a fragment of one or the product of its earlier exchanges, and the other a co-reactant, etchant, by-product or radical that it may meet. Such reactions run where doses overlap, and are only analogues of those on a surface. The reaction was listed by rule, so the same pair may react faster in another way, and its molecules may never have been made. Each is taken as a monomer, though some, such as BH3 and many of Al's, dimerise. Formulas show which atoms are joined, and no multiple bonds.", "method": {"program": "PySCF 2.15.1, in Gaussian basis sets with density fitting. Elements beyond Kr have scalar-relativistic core potentials, and lighter ones no relativity.", "search": "The learned potential OrbMol-v2 searched each molecule's shapes, conformers and spins. It sought the path from random guesses with the bonds half made, and by drawing the free molecules together, and followed each saddle down on both sides. Isomers of one complex are taken to interconvert freely.", "structures": "The lowest few forms of each molecule and the lowest path's saddles were relaxed in ωB97X-D3(BJ), in def2-TZVP with def2-SVP on C and H. So were that path's intermediates, and the reactants' complex and the deepest one where the potential binds them by over 34 kJ/mol, in one whole spin. That functional also gave the harmonic vibrations (by finite differences), the dipoles, the Mayer bond orders and the Hirshfeld charges, whose free atoms are spherical, spin-restricted Hartree–Fock ones.", "energies": "Single points on those structures in def2-TZVPD, with no counterpoise correction. ωB97M-V is the main method, and each molecule has the spin that is lowest in it. Open shells are unrestricted, and so is a singlet saddle, pair's complex or molecule with a partly filled d shell, where ωB97X-D3(BJ) finds that lower. Those states were tested for stability only in that functional, from which the others start. The d⁰ molecules of Cr, Ru and Os were tested too, unless a doubt says otherwise, but are taken as open shells only where all four functionals prefer that by 8 kJ/mol or more, since exact exchange favours it. Other singlet molecules are restricted and untested. r²SCAN has no exact exchange, and usually puts barriers too low. Spin–orbit coupling is left out, but for the levels of free O, OH and halogen atoms, which are from separate first-order PBE0 runs in our DFT code.", "CCSD(T)": "On restricted Hartree–Fock orbitals with a frozen core, in def2-TZVPP, plus MP2's change on going to def2-QZVPP. It isn't extrapolated to a complete basis. Transition metals' outer s and p shells, and the d shells of Ga to Br and In to I, are correlated in these valence bases with no counterpoise correction, which overbinds their saddles and complexes (by up to 26 kJ/mol, or 39%, in a few tests in MP2).", "thermal_terms": "Ideal gases at 1 bar, of rigid rotors with unscaled harmonic vibrations, each in one conformer. The entropy of modes under about 100 cm⁻¹ is damped by Grimme's formula. All the methods share these terms.", "rates": "Transition-state theory from the free reactants over each saddle, with Eckart's tunnelling. That is in series with their meeting, as hard spheres 5 Å across, and with the products' parting, by detailed balance with such a meeting (or for a single product, with its falling apart at kT/h). They're forward rates, in the limit of high pressure, with any complex in a steady state. An error of 10 kJ/mol changes one eightfold at 300 °C. The shared entropies' error can be tenfold too, and isn't in the spread."}, "known_errors": ["Against measurements on small molecules, ωB97M-V missed three of our five marks. Its reaction enthalpies are off by 7 kJ/mol on average (8%) in 27 cases with no transition metal, which passed, and by 20 (24%) in 14 with one, which missed. Its 16 rates of abstraction are off threefold on average, which passed. Its 12 other rates are off twentyfold, and their changes between like cases by 106%, which missed. The worst are its only two of transition metals: Ti(NMe2)4 with NH3 is ten million times too slow, for no known reason, and Fe(CO)4 with H2, which changes spin, 20,000 times too fast. Its 20 activation energies are off by 7 kJ/mol (42%), which missed. In that order CCSD(T), which lacks that Ti case, is off by 6%, 16%, elevenfold, eightfold and 21%. Four more cases have no calculated rate. Nearly all the rates are of silanes and germanes, and none is of Mo, W, Ru, Rh or Ir, nor of an exchange between centres, a silylation, an addition to an oxo or a transfer of O.", "In 47 random cases with a rate, most of them small, a separate search from other random starts gave one over ten times higher in 1 (2%), by 300,000 times, and over ten times lower in 2.", "DFT refines only the potential's lowest saddle for a stage, unless that fails. "], "molecules": {"Ni(CH2CHCH2)Cp": {"spin": "singlet", "reacting_bonds": ["Ni–C 1.94 Å, order 0.55; summed over that group's 3 donor atoms, 1.96"], "charges_e": ["Ni +0.10"], "dipole_D": 0.98, "symmetry_number": 1}, "Ga(CH3)3": {"spin": "singlet", "reacting_bonds": ["Ga–C 1.97 Å, order 1.03"], "charges_e": ["Ga +0.52"], "dipole_D": 0.0, "symmetry_number": 6}, "Ni(CH3)Cp": {"spin": "triplet", "other_spins_over_it_kJ_mol": {"singlet, as one determinant that mixes spins (⟨S²⟩ is 0.85 in ωB97M-V), so the pure spin's gap can be twice this": {"ωB97M-V": 40.9, "PW6B95-D3(BJ)": 37.6, "PBE0-D3(BJ)": 38.9, "r²SCAN-D4": 29.3}}, "reacting_bonds": ["Ni–C 1.95 Å, order 1.05"], "charges_e": ["Ni +0.28"], "dipole_D": 1.49, "symmetry_number": 1}, "Ga(CH2CHCH2)(CH3)2": {"spin": "singlet", "reacting_bonds": ["Ga–C 1.99 Å, order 0.92; summed over that group's 3 donor atoms, 1.19"], "charges_e": ["Ga +0.48"], "dipole_D": 0.37, "symmetry_number": 1}}, "reaction_enthalpy_at_298_K_kJ_mol": {"ωB97M-V": 105.4, "PW6B95-D3(BJ)": 107.1, "PBE0-D3(BJ)": 104.1, "r²SCAN-D4": 146.6, "CCSD(T)": 168.4, "range": "64.3 kJ/mol, 51% of their mean size", "signs": "agree"}, "of_which_zero_point_kJ_mol": -4.6, "reaction_entropy_at_298_K_J_mol_K": 51.5, "ωB97M-V_reaction_free_energy_at_1_bar_kJ_mol": {"100 °C": 86.5, "200 °C": 81.8, "300 °C": 77.1, "400 °C": 72.5}, "paths": [{"whole_spin": "singlet", "tries": 80, "path": "The lowest found. A lower one may exist.", "stages": [{"no_saddle_in_DFT": "The potential has one between the reactants' complex and an intermediate with both the old and the new bonds. DFT converged one from it, but its descents didn't reach those minima.", "electronic_energy_of_the_potentials_saddle_over_the_free_reactants_kJ_mol": {"ωB97M-V": 32.3, "PW6B95-D3(BJ)": 31.4, "PBE0-D3(BJ)": 36.3, "r²SCAN-D4": 40.7, "range": "9.3 kJ/mol, 26% of their mean size", "signs": "agree"}}, {"no_barrier": "On the potential the free products can fall together into an intermediate with both the old and the new bonds with no barrier. ωB97X-D3(BJ) single points at 22 places on that approach, from +48 to -88 kJ/mol over those molecules in their lowest spins, show none over 4 kJ/mol, though one between two of them wouldn't show, and that functional and basis tend to bind more than ωB97M-V does."}], "lowest_complexes_found": [{"what": "the reactants' complex", "enthalpy_over_the_free_reactants_at_298_K_kJ_mol": {"ωB97M-V": -26.2, "PW6B95-D3(BJ)": -28.6, "PBE0-D3(BJ)": -21.5, "r²SCAN-D4": -24.2, "range": "7.1 kJ/mol, 28% of their mean size", "signs": "agree"}, "entropy_at_298_K_J_mol_K": -182.8, "parting": ["Ni–C 1.96 Å, order 0.58; summed over that group's 3 donor atoms, 2.00", "Ga–C 1.98 Å, order 1.04"], "forming": ["Ni–C 3.73 Å, order 0.00", "Ga–C 3.53 Å, order 0.00"], "charge_on_the_first_reactants_atoms_e": 0.11}, {"what": "an intermediate with both the old and the new bonds", "enthalpy_over_the_free_reactants_at_298_K_kJ_mol": {"ωB97M-V": 32.1, "PW6B95-D3(BJ)": 34.1, "PBE0-D3(BJ)": 36.1, "r²SCAN-D4": 35.4, "range": "4.0 kJ/mol, 12% of their mean size", "signs": "agree"}, "entropy_at_298_K_J_mol_K": -183.5, "parting": ["Ni–C 1.99 Å, order 0.78; summed over that group's 3 donor atoms, 0.83", "Ga–C 2.30 Å, order 0.37"], "forming": ["Ni–C 2.00 Å, order 0.79", "Ga–C 2.44 Å, order 0.20; summed over that group's 3 donor atoms, 0.42"], "other_bonds_between_the_two": ["Ni–Ga 2.32 Å, order 0.41"], "charge_on_the_first_reactants_atoms_e": -0.02}]}, {"whole_spin": "triplet", "tries": 88, "path": "The lowest found. A lower one may exist.", "stages": [{"no_barrier": "On the potential the free reactants can fall together into an intermediate with both the old and the new bonds with no barrier. ωB97X-D3(BJ) single points at 15 places on that approach, from +74 to +1 kJ/mol over those molecules in their lowest spins, show none over 4 kJ/mol, though one between two of them wouldn't show, and that functional and basis tend to bind more than ωB97M-V does."}, {"no_barrier": "On the potential the free products can fall together into an intermediate with both the old and the new bonds with no barrier. ωB97X-D3(BJ) single points at 20 places on that approach, from -16 to -108 kJ/mol over those molecules in their lowest spins, show none over 4 kJ/mol, though one between two of them wouldn't show, and that functional and basis tend to bind more than ωB97M-V does."}]}], "rates": {"whole_spin": "singlet", "no_saddle": "The methods enter only by the reaction's free energy, so their agreement says nothing of the rate's error.", "°C": [100, 200, 300, 400], "log10_rate_constant_cm3_per_molecule_and_s": {"ωB97M-V": [-21.7, -18.6, -16.5, -15.1], "PW6B95-D3(BJ)": [-21.9, -18.7, -16.7, -15.2], "PBE0-D3(BJ)": [-21.5, -18.4, -16.4, -15.0], "r²SCAN-D4": [-27.5, -23.1, -20.3, -18.3], "CCSD(T)": [-30.5, -25.5, -22.3, -20.0], "range": [9.0, 7.1, 5.9, 5.0]}, "ωB97M-V_log10_chance_per_collision": [-12.1, -9.0, -7.0, -5.6], "ωB97M-V_limited_at_300_°C_by": "the products' parting, so this is only a ceiling, and the need to line up can make the real rate far lower"}, "doubts": ["Some of these results are doubtful; see the notes after them."], "notes_on_the_results": {"doubts": ["CCSD(T) is unsure for Ni(CH2CHCH2)Cp, whose T1 diagnostic is 0.048.", "CCSD(T) is unsure for Ni(CH3)Cp, whose T1 diagnostic is 0.047.", "On the potential the singlet saddle's descent towards the reactants stops in a strained form, about 49 kJ/mol over them. The way between the two wasn't sought, so the barrier may be higher.", "A stage of the singlet path has no saddle in DFT, and its rate takes that stage to be no bottleneck.", "The rate is the singlet path's, which the products in their lowest spins can reach only by a change of spin. That crossing wasn't calculated, and can make it far slower, unless they can first form in that spin at little cost."]}, "run_times": ["search over shapes, conformers and spins, with the learned potential OrbMol-v2, 4 runs (13 to 19 atoms): 19 to 191 s each on 4 vCPUs (AMD EPYC, Intel Xeon).", "ωB97X-D3(BJ) relaxations and vibrations, and single points in four functionals, in PySCF, 3 runs (15 to 19 atoms): 608 to 1,554 s each on 8 vCPUs (AMD EPYC, Intel Xeon).", "ωB97X-D3(BJ) relaxations and vibrations, and single points in four functionals, in PySCF (13 atoms): 341 s on 4 vCPUs (Intel Xeon).", "search for a reaction's path, with the learned potential OrbMol-v2, 2 runs (32 atoms): 1,472 to 2,175 s each on 16 vCPUs (AMD EPYC).", "ωB97X-D3(BJ) saddle search and vibrations, and single points in four functionals, in PySCF (32 atoms): 24,175 s on 16 vCPUs (AMD EPYC).", "ωB97X-D3(BJ) single points along a path, in PySCF, 3 runs (32 atoms): 3,507 to 5,233 s each on 16 vCPUs (AMD EPYC, Intel Xeon).", "ωB97X-D3(BJ) relaxation of a complex, its vibrations, and single points in four functionals, in PySCF, 2 runs (32 atoms): 6,285 to 9,113 s each on 16 vCPUs (AMD EPYC, Intel Xeon).", "CCSD(T) in a triple-zeta basis, and MP2 in that and a quadruple-zeta one, in PySCF, 2 runs (15 to 19 atoms): 6,221 to 19,012 s each on 32 vCPUs (AMD EPYC).", "CCSD(T) in a triple-zeta basis, and MP2 in that and a quadruple-zeta one, in PySCF (13 atoms): 567 s on 8 vCPUs (Intel Xeon).", "CCSD(T) in a triple-zeta basis, and MP2 in that and a quadruple-zeta one, in PySCF (17 atoms): 1,462 s on 16 vCPUs (AMD EPYC)."]}